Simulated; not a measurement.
{"formula": "Sc6Cu7Zn16", "space_group": "Fm-3m", "property": "Bader charges", "method": {"name": "r²SCAN, with Bader's analysis of an all-electron density by linearised augmented plane waves (LAPW), on the structure that was relaxed by PAW", "program": "The DFT code, after a first analysis in the DFT code", "known_error": "LAPW is used since a first analysis by PAW showed a very flat density between the atoms. There a small change of the density can create, remove or multiply the electrons outside the atoms, and the DFT code warns that even a small error or strain can change an atom's charge by over 1 e. We give no figure for LAPW's own error, and these values are for one functional, one volume and one k-mesh, and for its default basis. A larger basis can still change or remove a faint maximum."}, "notes": ["Sites are numbered by element in the order of the structure's list, and are given only where an element's atoms differ by 0.05 e or more.", "A Bader charge is not an oxidation state: in a salt it's usually smaller, and in an alloy it also counts how the atoms share the space.", "Our own script averages the atoms' charges, and gives any maximum of the density on a bond between two like atoms of a non-metal or metalloid to those atoms.", "Electrons between the atoms, as in an electride, count as an atom's unless the density has a maximum there."], "values": {"mean_charges_e": {"Sc": 1.46, "Cu": -0.54, "Zn": -0.3}, "charges_of_unlike_sites_e": {"Cu1": -0.37, "Cu2": -0.57, "Zn1": -0.14, "Zn2": -0.47}, "mean_basin_volumes_Å3": {"Sc": 12.9, "Cu": 15.0, "Zn": 15.7}, "electrons_outside_the_atoms_per_formula_unit": 0.12}, "structure": {"cell": {"a": 12.021}, "sites": [["Sc", "24e", 0.2967, 0, 0], ["Cu", "4a", 0, 0, 0], ["Cu", "24d", 0, 0.25, 0.25], ["Zn", "32f", 0.12, 0.12, 0.12], ["Zn", "32f", 0.3311, 0.3311, 0.3311]], "relaxed_in": "r²SCAN", "starting_structure": "a guess, made by putting other elements into another crystal's structure, and relaxing or resizing it with learned potentials"}, "ground_state": {"method": "r²SCAN", "program": "dft", "energy_above_hull_meV_per_atom": 0, "magnetic_order": "none"}, "notes_on_the_results": {"notes": ["The density has maxima away from the nuclei, whose 0.12 electrons per formula unit belong to no atom.", "The cell's one such maximum is faint: on the way to a nearby nucleus the density falls by only 0.12%. The charges of a formula unit's atoms add up to the electrons outside the atoms, and so depend on it too.", "No other run in this record confirms LAPW's figures."]}, "run_times": {"this_property": ["r²SCAN single point with Bader charges (29 atoms, 6×6×6 k-mesh): 56 s on 16 vCPUs (Intel Xeon).", "r²SCAN all-electron LAPW single point with Bader charges (29 atoms, 6×6×6 k-mesh): 5.0 min on 4 vCPUs (Intel Xeon).", "Together these used 35 vCPU-minutes."]}}